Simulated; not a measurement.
{"series": "Ti clusters on Ru(0001), with a full layer of H in fcc hollows", "what_changes": "the number of atoms", "about": "These values are gathered from the members' own records, and the series may have further members that aren't given here. A pair of members is compared in the methods that have both. The methods disagree on it if two put it in opposite orders, each by more than any stated margin, and it's otherwise too close to tell if one is within that margin. Signs are counted likewise. A percentage is null where the mean size is within the margin. Agreement between methods doesn't show that they're right.", "quantities": [{"quantity": "energy per atom over the bulk metal, in eV", "methods_and_checks": ["Slab DFT in our DFT code, on the lowest flat and heaped clusters that a search with learned potentials and DFT found. Each semilocal method relaxed those, and any hybrid's or VASP's values are single points. A positive binding is a gain. One that breaks or much stretches a bond of the slab counts as reacted, and is used only where no other was found, or where most clusters react. A cluster is heaped if an atom sits on top of others, or stands over 1.2 Å above one and clearly further from the slab, so an upright one counts. Any other is called flat, and can be tilted, puckered or even three-dimensional. Either may be a saddle. This method missed our own marks against measurements. In r²SCAN+rVV10, dimers' binding on metals had a median error of 47% (0.09 eV; always guessing the measured median gives 34%), too strong in 6 of 14, with the right sign in 10 of 11 changes over 0.1 eV. Lone atoms' binding, nearly all on metals, had a median error of 26% (0.53 eV; always guessing the measured median gives 15%), too strong in 21 of 26, with the right sign in 48 of 62 changes over 0.1 eV. Whether the flat cluster of six is the lower gave the observed wetting in 50 of 59 pairs, and wrongly said 'wets' in 9 and 'does not wet' in 0, while guessing that metals alone are wetted gets 50. No nitride, silica or passivated face was among these. The search can miss a form's lowest cluster, and the slab, its mesh or a sheet's cell can be too small. A search of twice the effort from another seed, on 25 random pairs whose surface mostly stays intact, ended over 0.1 eV lower for 8 of 129 structures and as much higher for 1 (by at most 1.2 eV, or 11% of that one's binding against free atoms). It found 6 forms that the first hadn't, and missed 3. With a denser mesh (and a metal one layer thicker) or a wider sheet, the binding per atom of 12 clusters of four against free atoms moved by at most 0.09 eV (2%). Heaped less flat moved by at most 0.11 eV (10% of its mean size), but for one case whose new search missed the lowest heap, by 2.0 eV."], "members": [{"member": "2 atoms", "note": "The surface reacts, and a lower structure may well have been missed.", "r²SCAN+rVV10": -0.49, "RPBE": -0.3, "PBEsol": -0.28}, {"member": "3 atoms", "note": "The surface reacts, and a lower structure may well have been missed.", "r²SCAN+rVV10": -0.58, "RPBE": -0.41, "PBEsol": -0.31}], "agreement": {"margin": 0.04, "all methods": {"on_each_member's_sign": {"agree": 2, "disagree": 0}, "on_each_pair's_order": {"agree": 0, "disagree": 0, "too_close_to_tell": 1}}, "RPBE against r²SCAN+rVV10": {"on_each_member's_sign": {"agree": 2, "disagree": 0}, "on_each_pair's_order": {"agree": 1, "disagree": 0}, "mean_difference": 0.18, "mean_absolute_difference_as_percent_of_the_mean_size": 33.6, "mean_absolute_difference_in_changes_between_members_as_percent_of_their_mean_size": 22.2}, "PBEsol against r²SCAN+rVV10": {"on_each_member's_sign": {"agree": 2, "disagree": 0}, "on_each_pair's_order": {"agree": 0, "disagree": 0, "too_close_to_tell": 1}, "mean_difference": 0.24, "mean_absolute_difference_as_percent_of_the_mean_size": 44.9, "mean_absolute_difference_in_changes_between_members_as_percent_of_their_mean_size": 66.7}}}]}